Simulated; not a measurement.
{"property": "binding of a point defect to a dislocation", "host": "Ir", "host_structure": "fcc", "dislocation": "1/2⟨110⟩ 60° dislocation", "burgers_vector": "1/2⟨110⟩, 2.71 Å long", "line": "⟨110⟩", "glide_plane": "{111}", "defect": "Mn in place of Ir", "series": ["Substitutes for Ir, and its vacancy, at the 1/2⟨110⟩ 60° dislocation in Ir, by defect", "Mn in place of Ir at the dislocations of Ir, by dislocation", "Substitutional Mn at the 1/2⟨110⟩ 60° dislocation in fcc elements, by host"], "definition": "The defect's energy in the perfect crystal less that at its best place found at the core, each over the same cell without it, so that a positive value means attraction. The defect is defined by the atoms added and removed, and may take any shape.", "cell": "A periodic cell of 630 atoms, 8.1 Å long along the line, has two straight dislocations of opposite sign. Each lies 24 Å from the nearest other, and the cell was strained to cancel its mean normal stresses across the line, which leaves shear stresses of up to 2.5 GPa. Like dislocations repeat every 41 Å on a glide plane, which makes a split or spread core narrower than a lone one. One dislocation takes the defect.", "method": "Plane-wave PAW DFT in our DFT code, at 0 K, with no vibrations or spin–orbit coupling. Every run has a cutoff of 330 eV (the middle of its fade, and below the program's default for many elements), with our DFT code's larger frozen core for Ir, and Gaussian smearing of 0.25 eV. PBEsol relaxed the structures, at its own lattice. The values in r²SCAN and RPBE are single points on those, scaled to each one's own volume. Each supercell's energy follows our DFT code's search for lower electronic states, magnetic ones included. The reference is a perfect supercell of 243 atoms with the same length along the line. Forces are under 0.02 eV/Å, with the atoms over 11 Å across the line from the defect held, on a 1×1×2 k-mesh that is shifted by a quarter step. Half-shifted meshes of 1×2×7 and 3×3×8 in the two cells, run from the same moments with no new search, change PBEsol's binding by +0.02 eV, which is added to each method's value. They also decide between places within 0.08 eV.", "search": "At the core the learned potential PET-OMat made 42 relaxations, from unlike sites and from random leaps. DFT relaxed 6 structures: the lowest of those and some sites picked for their strain or bonding. The perfect crystal was searched likewise, with 1 in DFT.", "known_errors": "This kind of calculation narrowly missed its check against measurements. r²SCAN gave 9 of 13 bindings within a factor of 1.5 (median error 18%), while H in Al, N in Fe, O in Ta and Ag in Al were 36 to 70% too weak. Differences between like cases had 13 of 16 signs right, but a median error of 53%, where 50% was allowed. That covers only the hosts Al, Fe, Ni, Cu, Ag, Ta and W. In a test with embedded-atom potentials, this cell bound a vacancy 15% more strongly in Al and 26% more strongly in Cu than a cell over twice as wide. In 5 DFT repeats, a line at least half as long again changed the binding by 0.015 eV (3%) on average. In 11 random cases, a search twice as wide and from another seed changed none by over 0.03 eV (3%). On nine bindings in Al, Cu, Mo and W, eight of them in smaller cells, r²SCAN in VASP differed by 0.012 eV (2%) on average, and by at most 0.035 eV (9%). On 27 in Al, Nb and Ta it differed by 0.029 eV (4%) on average, and most for Fe, whose moments differed too: by 0.12 eV (14%) in Ta, and by 0.23 eV in Nb, where our DFT code found no binding. In 58 tests of r²SCAN, PBEsol and RPBE on small cells, these settings gave forces within 0.5% of those at 600 eV with the default cores.", "binding_energy_eV": {"PBEsol": 0.34, "r²SCAN": 0.31, "RPBE": 0.29}, "agreement": "All find attraction. They span 0.05 eV, or 16% of their mean size.", "by_place": {"about": "PBEsol's binding at each unlike place that it relaxed, on the relaxations' mesh, plus the finer meshes' change of the best place's binding. So the other rows can be 0.1 eV off.", "columns": ["x from the core's middle (Å)", "y", "the clean site's volume (% over the crystal's)", "nearest atoms", "binding (eV)"], "rows": [[-1.3, -1.0, -1.8, "12 Ir at 2.54–3.07 Å", 0.34], [1.0, -0.9, -1.4, "12 Ir at 2.53–2.85 Å", 0.33], [-3.5, -1.0, -2.1, "11 Ir at 2.54–2.73 Å", 0.29], [-2.7, -3.2, -3.2, "12 Ir at 2.57–2.72 Å", 0.29], [-3.4, 1.3, 8.2, "13 Ir at 2.58–3.17 Å", 0.1], [0.3, -12.1, -0.2, "12 Ir at 2.67–2.70 Å", 0.05, "between the dislocations"]]}, "structures_in_PBEsol": {"about": "Of the main states. Atoms are given in Å from the guest, with z along the line, and at the core y normal to {111}. The crystal's nearest neighbours are 2.71 Å apart. A Löwdin charge depends on its basis, and suits only a comparison of the two places.", "clean_core": {"atoms_unlike_the_crystal's_by_common_neighbour_analysis_in_2.71_ang_of_line": {"hcp": 7, "other": 3}}, "at_the_core": {"ang_from_the_core's_middle": 1.6, "side": "the extra half-plane's (compressed)", "clean_site's_Voronoi_volume_percent_over_the_crystal's": -1.8, "nearest_atoms": "12 Ir at 2.54–3.07 Å", "ang_off_its_site": 0.01, "host_atoms_that_moved_over_0.3_bonds": 0, "Lowdin_charge_e": 0.39, "moment_added_to_the_cell_muB": 1.9, "guest's_Hirshfeld_moment_muB": 2.23, "atoms": ["Mn 0.00 0.00 0.00", "Ir -2.18 -0.03 -1.30", "Ir 2.20 0.03 1.28", "Ir 0.45 2.22 -1.20", "Ir -2.18 -0.03 1.36", "Ir 2.20 0.04 -1.37", "Ir 0.76 -2.22 1.23", "Ir -1.47 -2.25 -0.07", "Ir 0.00 -0.02 2.70", "Ir 0.00 -0.02 -2.70", "Ir 0.47 2.24 1.48", "Ir 0.77 -2.22 -1.46", "Ir -2.07 2.27 0.12", "Ir 2.93 2.28 0.17", "Ir 3.02 -2.21 -0.17", "Ir -1.48 -2.24 2.64", "Ir -1.48 -2.24 -2.77", "Ir -2.10 2.27 -2.59"]}, "in_the_perfect_crystal": {"nearest_atoms": "12 Ir at 2.68 Å", "ang_off_its_site": 0.0, "host_atoms_that_moved_over_0.3_bonds": 0, "Lowdin_charge_e": 0.41, "moment_added_to_the_cell_muB": 1.8, "guest's_Hirshfeld_moment_muB": 2.26, "atoms": ["Mn 0.00 0.00 0.00", "Ir 0.00 0.00 -2.68", "Ir 0.00 0.00 2.68", "Ir -2.32 0.00 -1.34", "Ir 2.32 0.00 1.34", "Ir 0.78 -2.19 -1.34", "Ir -0.78 2.19 1.34", "Ir -1.55 -2.19 0.00", "Ir -0.77 2.19 -1.34", "Ir 2.33 0.00 -1.34", "Ir 0.78 -2.19 1.34", "Ir -2.32 0.00 1.34", "Ir 1.55 2.19 0.00", "Ir -1.56 -2.20 -2.70", "Ir 1.56 2.21 2.71", "Ir 3.12 -2.21 0.00", "Ir -3.12 2.21 0.00", "Ir 1.56 2.20 -2.71", "Ir -1.56 -2.20 2.71"]}}, "run_times": ["PBEsol relaxation of the host alone in the dipole's cell, with a search for lower electronic states, in our DFT code (630 atoms): 256 s on one H200.", "a search of a defect's sites and shapes, with the learned potential PET-OMat, 2 runs (243 to 630 atoms): 71 to 193 s each on 16 vCPUs (AMD EPYC).", "PBEsol relaxation of the defect in the dipole's cell, with a search for lower electronic states, in our DFT code, 5 runs (630 atoms): 175 to 254 s each on one H100.", "PBEsol relaxation of the defect in the dipole's cell, with a search for lower electronic states, in our DFT code (630 atoms): 214 s on one H200.", "PBEsol single point of the host alone in the dipole's cell, on a finer mesh, in our DFT code (630 atoms): 186 s on one H100.", "PBEsol single point of the defect in the dipole's cell, on a finer mesh, in our DFT code, which lacked memory, which ended unfinished, 3 runs: 3 s each on 32 vCPUs (AMD EPYC).", "PBEsol single point of the host alone in the dipole's cell, on a finer mesh, in our DFT code (630 atoms): 92 s on one H200.", "PBEsol single point of the defect in the dipole's cell, on a finer mesh, in our DFT code, 3 runs (630 atoms): 152 to 314 s each on one H100.", "r²SCAN single point of the defect in the dipole's cell, with a search for lower electronic states, in our DFT code (630 atoms): 196 s on one H100.", "r²SCAN single point of the host alone in the dipole's cell, with a search for lower electronic states, in our DFT code (630 atoms): 294 s on one H200.", "RPBE single point of the defect in the dipole's cell, with a search for lower electronic states, in our DFT code (630 atoms): 122 s on one H100.", "RPBE single point of the host alone in the dipole's cell, with a search for lower electronic states, in our DFT code (630 atoms): 198 s on one H200.", "PBEsol relaxation of the host alone in the perfect supercell, with a search for lower electronic states, in our DFT code (243 atoms): 751 s on 16 vCPUs (AMD EPYC).", "PBEsol relaxation of the defect in the perfect supercell, with a search for lower electronic states, in our DFT code (243 atoms): 563 s on 16 vCPUs (AMD EPYC).", "PBEsol single point of the host alone in the perfect supercell, on a finer mesh, in our DFT code (243 atoms): 41 s on one H200.", "PBEsol single point of the defect in the perfect supercell, on a finer mesh, in our DFT code (243 atoms): 72 s on one H100.", "r²SCAN single point of the defect in the perfect supercell, with a search for lower electronic states, in our DFT code (243 atoms): 511 s on 16 vCPUs (AMD EPYC).", "r²SCAN single point of the host alone in the perfect supercell, with a search for lower electronic states, in our DFT code (243 atoms): 1,219 s on 16 vCPUs (AMD EPYC).", "RPBE single point of the defect in the perfect supercell, with a search for lower electronic states, in our DFT code (243 atoms): 425 s on 16 vCPUs (AMD EPYC).", "RPBE single point of the host alone in the perfect supercell, with a search for lower electronic states, in our DFT code (243 atoms): 890 s on 16 vCPUs (AMD EPYC)."]}